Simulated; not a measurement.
{"formula": "Na9LaSi4S12", "space_group": "C2", "property": "effective masses", "method": {"name": "r²SCAN without spin–orbit coupling or phonons, as the bare bands' conductivity masses, averaged over each edge's carriers at 300 K", "program": "The DFT code and BoltzTraP2 26.3.1"}, "notes": ["A carrier's mass is the harmonic mean over directions.", "The distance to the next band is the least at one k-point, among the states within 0.1 eV of the edge.", "The calculated cell is nearly 2 copies of a smaller one. That folds the bands, so the next band can be the same one, brought from another wavevector.", "The remaining notes are on the crystal's structure and ground state.", "The gap in r²SCAN is typically 20 to 30% too narrow, by our tests."], "caution": "Some of these results are doubtful; see the notes after them.", "structure": {"cell": {"a": 14.727, "b": 11.622, "c": 6.75, "beta": 98.68}, "sites": [["Na", "2a", 0, 0, 0], ["Na", "2a", 0, 0.3157, 0], ["Na", "2b", 0, 0.8463, 0.5], ["Na", "4c", 0.2436, 0.1672, 0.2327], ["Na", "4c", 0.2457, 0.9875, 0.7511], ["Na", "4c", 0.2481, 0.8417, 0.2505], ["La", "2b", 0, 0.5, 0.5], ["Si", "4c", 0.0792, 0.6686, 0.0237], ["Si", "4c", 0.0797, 0.1615, 0.5314], ["S", "4c", 0.121, 0.32, 0.3931], ["S", "4c", 0.1208, 0.5128, 0.8867], ["S", "4c", 0.1222, 0.662, 0.3427], ["S", "4c", 0.1264, 0.0155, 0.3868], ["S", "4c", 0.1256, 0.1654, 0.8434], ["S", "4c", 0.1257, 0.8171, 0.8906]], "relaxed_in": "r²SCAN", "starting_structure": "a guess, made by putting other elements into another crystal's structure, and relaxing or resizing it with learned potentials"}, "values": {"electron_mass_mₑ": 4.2, "electron_masses_by_direction_mₑ": {"at 4° from c": 2.6, "along b": 4.1, "at 4° from the normal to the bc plane": 12}, "electron_density_of_states_mass_mₑ": 4.5, "effective_density_of_conduction_states_at_300_K_per_cm3": 2.4e+20, "distance_to_the_next_conduction_band_eV": 0.15, "hole_mass_mₑ": 4.2, "hole_masses_by_direction_mₑ": {"at 9° from [101]": 2.2, "along b": 7.3, "at 26° from c": 8.9}, "hole_density_of_states_mass_mₑ": 6.4, "effective_density_of_valence_states_at_300_K_per_cm3": 4e+20, "distance_to_the_next_valence_band_eV": 0.17}, "ground_state": {"method": "r²SCAN", "program": "dft", "energy_above_hull_meV_per_atom": 0, "magnetic_order": "none"}, "notes_on_the_results": {"on_the_method": {"known_error": "We have no test on bands as narrow as its electrons' and holes', whose masses depend strongly on the functional, and whose real carriers often hop as small polarons."}}, "run_times": {"this_property": ["r²SCAN single point with band energies, 5 runs (26 atoms, 24 k-points): from 24 s (bands at 30 k-points) to 1.7 min (bands at 320 k-points) on 16 vCPUs (Intel Xeon), summing to 6.2 min.", "r²SCAN single point with band energies (26 atoms, 24 k-points, bands at 1 k-point): 1.8 min on 4 vCPUs (Intel Xeon).", "BoltzTraP2, band interpolation and Boltzmann transport (26 atoms, 12 bands, 465 irreducible k-points): 5 s on 4 vCPUs (Intel Xeon).", "Together these used 1.8 vCPU-hours."]}}